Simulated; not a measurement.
{"material": "Pm-3m ScAl₃(110) on P-4m2 InGaAs₂(112) [zincblende (110)]", "family": "metals on semiconductors and insulators", "design": {"substrate": "InGaAs2", "film": "ScAl3", "fit": 1}, "method": "One abrupt interface between two stoichiometric slabs in vacuum, at 0 K, with the film strained to the substrate. Indices are on the axes of each space group's standard setting. Each crystal was relaxed beforehand in r²SCAN+rVV10 in VASP. The learned potential PET-MAD ranked its faces and endings, and with D3 chose the arrangement, and but for magnetic metals and some other magnets set the film's thinning and inner displacements and each slab's far face, which DFT holds as they are. r²SCAN+rVV10 in our DFT code (PAW, 480 eV, dipole correction) relaxed up to 6 Å on each side of the interface, and the same atoms of each slab alone, for up to three pairs of endings. The values are those of the pair with the highest work of separation less the cost of its two cuts, which is the potential's less what the bare slabs gain in DFT. Band edges are those of the unstrained bulk crystals in HSE06, plus any spin–orbit shift from r²SCAN in VASP, lined up by the atoms' potentials in each slab's middle, and followed to the interface along any field there.", "check_against_measurements": {"summary": "The barriers were compared with published measurements on 249 pairs, whatever face was measured and with a pair's two barriers related by its measured gap, and were 0.45 eV off for electrons and 0.53 for holes (root mean square), with the largest misses on wide gaps. Their differences between two substrates under one metal beat predicting none, though for electrons only narrowly without the gaps of over 5 eV, but those between two metals on one substrate didn't: they were 0.44 eV off against 0.38, though 70% of those measured at 0.2 eV or more had the right sign. The works were compared with those of 62 pairs, mostly from liquid drops on ceramics or glass and then raised by 28% (the median by which the solid metals' calculated surface energies exceed their liquids' measured surface tensions), and were 0.76 J/m² too high on average, most of all on nitrides, SiC and diamond, and their differences were worse than predicting none (1.04 against 0.54 J/m²). The dipole is unchecked. Where two metals' barriers were calculated to differ by 0.65 eV or more, the measured difference was typically a third of that, so a ranking of metals is the calculation's, and may not hold in real contacts. The 25 electron barriers that were calculated at 0.6 eV or less, with 1.5 eV or more for holes, were 0.5 eV too low on average. About a fifth of the library was added after this comparison: most of its magnets, ordered alloys and semimetals, every crystal of over 24 atoms, and those with Pr, Nd or a noble gas. Eleven electron barriers with those metals, seven of them Cr's, were then 0.77 eV off, or 0.43 without Cr on BN, which was 2.2 eV too low. Three more were stopped unfinished.", "properties": {"electron barrier": {"bar": "missed, with an error in a change of substrate of 0.63 eV, against a bar of 0.40 and 1.31 for predicting no change", "least_change_taken_as_resolved": "0.65 eV"}, "hole barrier": {"bar": "missed, with an error in a change of substrate of 0.80 eV, against a bar of 0.40 and 1.71 for predicting no change", "least_change_taken_as_resolved": "0.8 eV"}}, "failed": {"a barrier's change between two metals on one substrate": "an error of 0.44 eV, against a bar of 0.40 and 0.38 for predicting no change", "work of separation": "an error in a change of 1.04 J/m², against a bar of 0.45 and 0.54 for predicting no change"}}, "known_limit": "Against measurements of liquid metals on crystals with a gap, this method's works of separation did worse than predicting no change. They are those of ideal, clean faces, and can be many times the measured ones, above all on diamond, SiC and nitrides.", "warnings": ["InGaAs₂ is a small ordered cell, which stands for a crystal whose mixed atoms are usually disordered. Its gap and band edges may differ from a random one's by a few tenths of an eV.", "Nothing tests how far the two crystals would react in time, or whether this interface could be grown. Other faces, endings or oxygen contents can give very different values."], "caution": "Some of these results are doubtful; see the notes after them.", "substrate": {"formula": "InGaAs2", "space_group": "P-4m2", "lattice_lengths_A": [4.129, 4.129, 5.929], "face": "(112)", "cells_in_the_ending": 1, "outer_planes_before_relaxing": "InGaAs₂, InGaAs₂ at 2.2 Å", "on_the_relaxed_bare_face": "each element's outermost atom lies at a depth of 0.0 Å for As, 0.7 Å for In and 0.8 Å for Ga", "hse06_gap_eV": 0.56, "r2scan_rvv10_gap_without_spin_orbit_coupling_eV": 0.33, "spin_orbit_coupling_included": true, "bare_ionisation_energy_eV": 5.05, "bare_electron_affinity_eV": 4.49}, "film": {"formula": "ScAl3", "space_group": "Pm-3m", "lattice_lengths_A": [4.079, 4.079, 4.079], "face": "(110)", "cells_in_the_ending": 1, "outer_planes_before_relaxing": "ScAl, Al₂ at 1.4 Å, ScAl at 2.9 Å", "on_the_relaxed_bare_face": "each element's outermost atom lies at a depth of 0.0 Å for Al and 0.0 Å for Sc", "note": "The lattice lengths are the unstrained crystal's, and the bare levels the strained film's.", "bare_work_function_eV": 3.66}, "fit": "2 cells of ScAl₃(110) on 1 of InGaAs₂(112), with [1-10] along [1-10], in 48.6 Å² and 76 atoms; the film is strained by +2.0% and +1.2% in the plane and −0.5% along its normal", "values": {"electron_barrier_eV": 0.23, "hole_barrier_eV": 0.33, "work_of_separation_J_per_m2": 1.65, "shortest_distance_across_A": 2.57, "interface_dipole_eV": -1.05}, "standard_errors": {"electron_barrier_eV": 0.2, "hole_barrier_eV": 0.2, "interface_dipole_eV": 0.2}, "definitions": {"electron_barrier_eV": "The substrate's conduction edge less the Fermi level.", "hole_barrier_eV": "The Fermi level less the substrate's valence edge.", "work_of_separation_J_per_m2": "The energy to part the interface into two relaxed slabs, with the film still strained.", "shortest_distance_across_A": "The shortest distance between an atom of the substrate and one of the film.", "interface_dipole_eV": "How far joining raises the film's levels against the substrate's, from where a common vacuum level puts them.", "standard_errors": "Rough allowances for tied endings, a field in a slab, charge in r²SCAN's bands or a semimetal's gap on the k-mesh. They aren't statistical, and leave out the method's own error."}, "search": ["the learned potential PET-MAD, with D3's dispersion, relaxed 32 placings of 2 pairs of endings, and has a work of separation of 1.81 J/m² for this one", "InGaAs₂ ends, before relaxing and in one cell of its face, in InGaAs₂, InGaAs₂ at 2.2 Å", "ScAl₃ ends, before relaxing and in one cell of its face, in ScAl, Al₂ at 1.4 Å, ScAl at 2.9 Å", "InGaAs₂'s indices are on its ordered cell's axes, and its (112) is the (110) face of its parent zincblende"], "other_endings": ["in the same DFT with ScAl₃ ending in Al₂, ScAl at 1.4 Å, Al₂ at 2.9 Å, which ranks 0.41 J/m² behind: electron barrier −0.21 eV, hole barrier 0.77 eV, dipole −0.20 eV and work of separation 1.24 J/m², with a bare work function of 4.07 eV for ScAl₃ and Al–As nearest across (its joined cell's furthest atom, of In, moved 0.36 Å; less sure, for charge in r²SCAN's own bands and a negative barrier)"], "bonding": "shortest distance across 2.57 Å (Al–Ga, the film's atom first); contacts within 1.17 times their covalent radii and 0.7 Å of both atoms' shortest: Al–Ga 2.1 per nm² at 2.57 Å, Al–In 2.1 per nm² at 2.67 Å, Sc–As 8.2 per nm² at 2.87–2.99 Å, Sc–Ga 2.1 per nm² at 2.93 Å, Sc–In 2.1 per nm² at 3.04 Å", "structure": {"cell_A": [[5.839, 0.0, 0.0], [0.0, 8.321, 0.0], [0.0, 0.0, 48.0]], "symbols": "As In Ga As As In Ga As As In Ga As As In Ga As As In Ga As As In Ga As As In Ga As As In Ga As As In Ga As As In Ga As As In Ga As Al Al Sc Al Al Al Sc Al Al Al Sc Al Al Al Sc Al Al Al Sc Al Al Al Sc Al Al Al Sc Al Al Al Sc Al", "substrate_atoms": 44, "positions_from_the_learned_potential_A": [[4.31, 1.68, 7.33], [5.43, 3.92, 8.07], [5.42, 8.0, 8.14], [4.08, 6.08, 7.49], [1.47, 7.96, 9.67], [2.94, 1.8, 9.61], [2.93, 5.97, 9.68], [1.48, 3.97, 9.84], [4.37, 5.92, 11.73], [5.82, 8.09, 11.84], [5.82, 3.9, 11.84], [4.33, 1.92, 11.87], [1.46, 3.85, 13.81], [2.92, 6.02, 13.9], [2.92, 1.86, 13.9], [1.46, 8.18, 13.98], [4.38, 1.8, 15.89], [5.84, 3.97, 15.98], [-0.0, 8.13, 15.98], [4.38, 6.13, 16.06], [1.46, 8.08, 17.97], [2.92, 1.92, 18.06], [2.92, 6.08, 18.06], [1.46, 4.09, 18.14], [4.38, 6.03, 20.05], [-0.0, 8.19, 20.14], [5.84, 4.03, 20.14], [4.38, 2.04, 20.22], [1.46, 3.98, 22.13], [2.92, 6.15, 22.22], [2.92, 1.98, 22.22], [1.46, 8.31, 22.3], [4.36, 1.93, 24.23], [0.01, 4.07, 24.29], [5.8, 8.25, 24.25], [4.38, 6.23, 24.39], [1.5, 8.18, 26.19], [2.97, 2.03, 26.45], [2.95, 6.19, 26.41], [1.48, 4.19, 26.47], [4.18, 6.16, 28.55], [0.18, 8.19, 28.36], [0.07, 4.2, 28.44], [4.38, 2.08, 28.64], [5.3, 2.06, 40.66], [2.52, 2.06, 40.67], [0.99, 8.29, 39.28], [3.91, 8.3, 39.52], [2.46, 2.05, 37.88], [5.36, 2.05, 37.89], [3.91, 8.29, 36.45], [0.99, 8.3, 36.43], [5.35, 2.06, 34.98], [2.47, 2.06, 34.97], [0.99, 8.3, 33.63], [3.91, 8.3, 33.55], [2.48, 2.06, 32.08], [5.37, 2.05, 32.14], [3.96, 8.29, 30.55], [1.07, 8.28, 30.87], [5.3, 6.22, 40.66], [2.52, 6.22, 40.67], [0.99, 4.13, 39.28], [3.91, 4.14, 39.52], [2.46, 6.21, 37.88], [5.36, 6.21, 37.89], [3.91, 4.13, 36.45], [0.99, 4.14, 36.43], [5.35, 6.21, 34.98], [2.47, 6.21, 34.97], [0.99, 4.13, 33.61], [3.91, 4.14, 33.55], [2.49, 6.21, 32.1], [5.37, 6.22, 32.15], [3.98, 4.14, 30.55], [1.05, 4.16, 30.8]], "relaxed_positions_A": [[4.31, 1.68, 7.33], [5.43, 3.92, 8.07], [5.42, 8.0, 8.14], [4.08, 6.08, 7.49], [1.47, 7.96, 9.67], [2.94, 1.8, 9.61], [2.93, 5.97, 9.68], [1.48, 3.97, 9.84], [4.37, 5.92, 11.73], [5.82, 8.09, 11.84], [5.82, 3.9, 11.84], [4.33, 1.92, 11.87], [1.46, 3.85, 13.81], [2.92, 6.02, 13.9], [2.92, 1.86, 13.9], [1.46, 8.18, 13.98], [4.38, 1.8, 15.89], [5.84, 3.97, 15.98], [0.0, 8.13, 15.98], [4.38, 6.13, 16.06], [1.46, 8.08, 17.97], [2.92, 1.92, 18.06], [2.92, 6.08, 18.06], [1.46, 4.09, 18.14], [4.38, 6.03, 20.05], [0.0, 8.19, 20.14], [5.84, 4.03, 20.14], [4.38, 2.04, 20.22], [1.46, 3.98, 22.13], [2.92, 6.15, 22.22], [2.92, 1.98, 22.22], [1.46, 8.31, 22.3], [4.36, 1.92, 24.22], [0.0, 4.07, 24.3], [5.81, 8.25, 24.27], [4.39, 6.24, 24.38], [1.52, 8.17, 26.19], [2.97, 2.03, 26.45], [2.97, 6.18, 26.41], [1.5, 4.2, 26.44], [4.25, 6.15, 28.51], [0.21, 8.2, 28.38], [0.11, 4.19, 28.44], [4.43, 2.1, 28.59], [5.28, 2.06, 40.72], [2.5, 2.06, 40.72], [0.97, 8.3, 39.33], [3.89, 8.3, 39.57], [2.44, 2.06, 37.94], [5.34, 2.06, 37.94], [3.89, 8.3, 36.51], [0.97, 8.3, 36.49], [5.33, 2.06, 35.02], [2.45, 2.06, 35.01], [0.97, 8.3, 33.67], [3.89, 8.3, 33.6], [2.45, 2.06, 32.13], [5.35, 2.06, 32.16], [3.93, 8.3, 30.56], [1.04, 8.28, 30.92], [5.28, 6.22, 40.72], [2.5, 6.22, 40.72], [0.97, 4.14, 39.33], [3.89, 4.14, 39.57], [2.44, 6.22, 37.94], [5.34, 6.22, 37.94], [3.89, 4.14, 36.51], [0.97, 4.14, 36.49], [5.33, 6.21, 35.01], [2.45, 6.21, 35.01], [0.97, 4.14, 33.65], [3.89, 4.13, 33.6], [2.45, 6.22, 32.14], [5.34, 6.22, 32.17], [3.92, 4.13, 30.55], [1.01, 4.16, 30.84]], "largest_force_eV_per_A": 0.006}, "notes_on_the_results": {"warnings": ["The Fermi level has reached r²SCAN's own conduction band, whose carriers hold it back, so the barriers are less sure. The edges are read just behind the relaxed atoms."]}, "run_times": ["structure search with the learned potential PET-MAD and D3 (76 atoms): 171 s on 16 vCPUs (AMD EPYC).", "r²SCAN+rVV10 potentials and edges of a bulk crystal in our DFT code (4 atoms): 6 s on 16 vCPUs (AMD EPYC).", "HSE06 band edges of a bulk crystal in our DFT code (4 atoms): 7 s on 16 vCPUs (AMD EPYC).", "r²SCAN+rVV10 relaxation of a slab in our DFT code, 5 runs (32 to 76 atoms): 18 to 173 s each on 16 vCPUs (AMD EPYC, Intel Xeon).", "r²SCAN+rVV10 single point of a slab in our DFT code, 5 runs (32 to 76 atoms): 15 to 116 s each on 16 vCPUs (AMD EPYC, Intel Xeon)."]}